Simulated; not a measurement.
{"formula": "PdSn2Cl6", "space_group": "P2_1/c", "property": "orbital make-up of the electronic states", "method": {"name": "r²SCAN+rVV10, with Löwdin's projections of the states", "program": "our DFT code", "known_error": "In our tests on 61 crystals, our DFT code and VASP agreed within 0.05 eV on a centre and 1 point on a share nine times in ten, but another choice of orbitals often changes a share by 10 to 60% of itself, and typically moves a centre by 0.1 eV, or by 0.3 for an early metal's d and 0.7 for a metal's p."}, "notes": ["Our DFT code projects the states on free atoms' orbitals, made orthogonal by Löwdin's method, and our own script averages over energy, so counts and shares are approximate.", "A shell's centre is the mean energy of the middle 80% of its filled states, over all its element's atoms, and its marks are the means around their 10% and 90% points. Its count includes its share of the bonds, so a formally empty shell has one too.", "Energies are from the valence-band top, and states are counted down to −12 eV, or −17 for Sn 5s, Sn 5p and Cl 3p. A shell may have gaps between its marks, so its centre is a mean and needn't be a level. Weight in a distant band can pull a mark far out, and the centre too.", "The shares of the highest filled and the lowest empty state are means over any states that are degenerate with them. Those within 0.3 eV can differ, since a flatter band nearby can outweigh that state.", "The rest of the states lies in shells that aren't named, such as most elements' outer s, or in no orbital, as between the atoms. Most metals' empty p shells aren't projected on, so their neighbours' counts and shares take in part of that weight.", "These states are calculated without spin–orbit coupling, which would split Sn 5p.", "The remaining notes are on the crystal's structure and ground state.", "In our tests on compounds of Rh, Ir, Pd, Pt or Au with oxygen or a halogen, the gap in r²SCAN+rVV10 was typically 30 to 50% narrower than HSE06's, which may itself be too wide."], "values": {"filled_shells": {"Pd 4d": {"electrons_per_atom": 8.8, "centre_eV": -1.88, "lower_mark_eV": -4.8, "upper_mark_eV": -0.3}, "Sn 5s": {"electrons_per_atom": 1.9, "centre_eV": -4.5, "lower_mark_eV": -7.4, "upper_mark_eV": -0.4}, "Sn 5p": {"electrons_per_atom": 1.3, "centre_eV": null, "lower_mark_eV": null, "upper_mark_eV": -1.1}, "Cl 3p": {"electrons_per_atom": 5.4, "centre_eV": -2.79, "lower_mark_eV": -5.0, "upper_mark_eV": -0.9}}, "shares_within_0.3_eV_of_the_valence_band_top_percent": {"Cl 3p": 43, "Pd 4d": 37, "Sn 5s": 14, "Sn 5p": 3, "the rest": 3}, "shares_within_0.3_eV_of_the_conduction_band_bottom_percent": {"Cl 3p": 48, "Pd 4d": 45, "Sn 5p": 2, "the rest": 6}, "shares_of_the_highest_filled_state_percent": {"Pd 4d": 45, "Cl 3p": 38, "Sn 5s": 11, "Sn 5p": 2, "the rest": 4}, "shares_of_the_lowest_empty_state_percent": {"Cl 3p": 46, "Pd 4d": 46, "Sn 5p": 3, "the rest": 6}}, "structure": {"cell": {"a": 8.802, "b": 6.056, "c": 8.464, "beta": 90.96}, "sites": [["Pd", "2a", 0, 0, 0], ["Sn", "4e", 0.2788, 0.0356, 0.5829], ["Cl", "4e", 0.0489, 0.1897, 0.3495], ["Cl", "4e", 0.2471, 0.6229, 0.4618], ["Cl", "4e", 0.4389, 0.1211, 0.3313]], "relaxed_in": "r²SCAN+rVV10", "starting_structure": "a guess, made by putting other elements into another crystal's structure, and relaxing or resizing it with learned potentials"}, "ground_state": {"method": "r²SCAN+rVV10", "program": "our DFT code", "energy_above_hull_meV_per_atom": 44, "magnetic_order": "none"}, "notes_on_the_results": {"notes": ["Part of Sn 5p lies far down, among the s bands, which pull its lower mark down to −15.1 eV, and can pull its centre too, which comes out at −4.80 eV, so neither is given as a value."]}, "run_times": {"this_property": ["Our DFT code, r²SCAN+rVV10 single point with density of states (18 atoms, 36 k-points, 441-point k-mesh for the density of states): 62 s on 16 vCPUs (Intel Xeon)."]}}